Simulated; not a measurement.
{"capacitor": "A film of polar (Pca2₁) Hf₀.₅Zr₀.₅O₂ (001), 8 cation planes thick, at the polar bulk's lattice, between Ti-ended TiB₂(0001) electrodes, polarised upwards, with one O moved from the film's outermost layer into the electrode at the top face", "model": "It's a periodic stack at 0 K, which starts as one domain with abrupt, coherent interfaces, though the search may move their outermost anions. One slab of the electrode joins the film's top to the next image's bottom, which shorts the capacitor. The cell's area is 79.2 Å², each plane has 6 of the film's cations, and the electrodes are strained onto it. The alloy is one ordered arrangement, with the same composition in every layer, so its gap can differ from a random alloy's. Unless a change is named, the film starts stoichiometric, with each face ending in half of a plane of O, one for each outermost cation. Polarisation is counted from the cubic fluorite's, with every O kept between its two planes of cations.", "method": "Plane-wave PAW DFT in VASP 6.6.1 at 520 eV, with 2 irreducible k-points, Gaussian smearing of 0.15 eV and no spin. For each face the learned potential PET-MAD proposed structures, from a basin-hopping search of the registry and the outermost atoms' places, at one orientation of the electrode. Where it found several low ones, they were ranked by three DFT steps each, in a film of 6 cation planes whose middle was held as in the bulk. The whole stack's atoms and its third cell vector were then relaxed in r²SCAN+rVV10, with PET-MAD proposing the steps. Every other method is a single point on that structure. In that relaxed stack PET-MAD tried 18 anions to take and 24 places for the atom. After three DFT steps its best starts had 0.00 eV, 0.28 eV and 0.28 eV over the one that was relaxed in r²SCAN+rVV10, as a neutral cell. The defect repeats every 79 Å² (1.3×10¹⁴ cm⁻²), with its nearest image 5.2 Å away. A defect can trade electrons with the electrodes, and a charged one is then a sheet of charge, which can cost more than a dilute one would. No atom enters or leaves the cell. Where atoms took each other's sites, the defect is given where it ended. The emptied site is carried with the cation planes beside it. The bands' shifts are those of the electrostatic potential at the cations. A barrier is the distance from the Fermi level to the film's band edge, extrapolated to its outermost cations along the straight line of the electrostatic potential at its middle's atoms, whose slope is the field. In a polar (001) fluorite that line is fitted with a tail from each face, which falls to 31% a plane, so its field is the one that the middle would have without the faces' distortions. r²SCAN+rVV10's edges are those of a crystal that repeats the film's middle, on a Γ-centred mesh and without spin–orbit coupling. A layer's offset is null where it lacks a fifth or more of the bulk's anions. The outermost layer has the O on both sides of the outermost cations.", "known_errors": "Against measurements of which electrode takes more oxygen from Hf₀.₅Zr₀.₅O₂, three of four pairs are in the right order, which just misses our mark. TiN rightly comes before RuO₂, Mo and Pt, but W wrongly comes after Pt, by 0.3 eV (9%). Faces of nearly the same energy can have very different barriers, and the search can miss a lower one. Between HfO₂, Hf₀.₅Zr₀.₅O₂ and ZrO₂ on one electrode, beyond the usual shift between those films, 30% of the barriers differed by over 0.25 eV (14% of their mean), and the worst by 2.5 eV, which can reverse the change on switching. So such a difference may come from the face that was found, and not from the film or electrode.", "numerical_checks": "The relaxation took 18 DFT points, and left a largest force of 0.045 eV/Å. A single point with spin ended with moments of up to 0.15 µB, on Ti, and an energy 0.006 eV a cell lower.", "doubts": ["Some of these results are doubtful; see the notes after them."], "the_film's_bulk": {"lattice": "stress-free", "atoms_in_its_cell": 12, "that_cell's_r²SCAN+rVV10_edges_A": [5.245, 5.035, 5.057], "angles_deg": [90.0, 90.0, 90.0], "gaps_eV": {"r²SCAN+rVV10": 4.59, "PBEsol": 4.03, "LDA": 3.97, "RPBE": 4.14, "TASK": 5.33, "HSE06": 5.75}, "the_polar_phase's_r²SCAN+rVV10_polarisation_across_the_film_uC_per_cm2": 54.7, "its_PBEsol_optical_permittivity": 5.22}, "the_electrodes": {"crystal": "AlB₂-type TiB₂", "face": "Ti-ended TiB₂(0001)", "r²SCAN+rVV10_bulk_a_b_c_A": [3.023, 3.023, 3.215], "principal_strains_to_fit_the_film_percent": [0.2, -0.1], "atomic_planes": 7, "atoms_in_its_first_plane": {"Ti": 10}}, "energy_to_make_it_eV": {"r²SCAN+rVV10": 6.74, "PBEsol": 6.31, "LDA": 6.23, "RPBE": 6.4, "the_methods_agree_in_sign": "yes", "PBEsol_on_a_finer_k-mesh": 6.29, "r²SCAN+rVV10_with_spin": 6.82}, "without_the_defect": {"outcome": "It stays polar, with 88% of the bulk's polarisation across its middle.", "r²SCAN+rVV10_barriers_at_the_bottom_and_top_eV": {"for_electrons": [0.83, 0.14], "for_holes": [3.75, 4.45]}, "r²SCAN+rVV10_upward_field_MV_per_cm": -4.0}, "r²SCAN+rVV10_surroundings": {"the_emptied_site": {"height_above_the_bottom_cation_plane_A": 16.37, "its_nearest_atoms_before_A": "Hf 2.09; Hf 2.13; Zr 2.15; Zr 2.20; O 2.54; O 2.55; O 2.57; O 2.57", "and_after_A": "Zr 1.89; Hf 2.01; Hf 2.03; Zr 2.08; O 2.53; O 2.54; O 2.57; O 2.69"}, "the_moved_or_added_atom": {"height_above_the_bottom_cation_plane_A": 22.74, "its_nearest_atoms_A": "B 1.43; Ti 1.91; Ti 1.92; Ti 1.92; B 2.29; B 2.33; B 2.33; B 2.35", "Bader_charge_e": -1.48, "depth_past_the_electrode's_first_plane_of_metal_A": 2.69}, "electrons_that_the_electrode's_own_atoms_gain_at_the_bottom_and_top_by_Bader": [-0.05, -1.51], "cation_planes_from_the_bottom": {"height_A": [0.0, 2.49, 5.03, 7.56, 10.09, 12.64, 15.11, 17.41], "cations'_offset_above_their_layer's_anions_A": [null, 0.25, 0.26, 0.27, 0.26, 0.26, 0.14, null], "that_offset_in_the_bulk_A": [0.29, 0.29, 0.29, 0.29, 0.29, 0.29, 0.29, 0.29], "states_at_the_Fermi_level_per_eV_and_cation": [0.12, 0.01, 0.0012, 0.0012, 0.012, 0.1, 0.19, 0.27], "cations'_mean_Bader_charge_e": [2.22, 2.67, 2.67, 2.67, 2.67, 2.64, 2.38, 1.89], "that_offset_without_the_defect_A": [null, 0.25, 0.26, 0.26, 0.26, 0.25, 0.22, null], "the_defect's_shift_of_the_bands_against_the_Fermi_level_eV": [0.02, 0.05, 0.07, 0.1, 0.13, 0.22, 0.41, 0.17]}}, "r²SCAN+rVV10_structure": {"formula": "O96Hf24Zr24Ti40B60", "cell_A": [[5.245, 0.0, 0.0], [0.005, 15.105, 0.0], [1.794, 5.379, 32.488]], "only_these_atoms_are_printed": "those within 4.5 Å of the defect", "the_emptied_site_x_y_z_A": [1.03, 3.69, 16.37], "atoms_x_y_z_A": "Zr 2.77 4.94 12.63; Hf 0.13 2.68 12.70; O 1.91 6.68 13.32; O 4.51 5.94 13.40; O 1.66 1.40 13.62; O 1.25 4.07 13.88; O 3.77 3.56 13.89; Hf 0.02 0.24 14.87; Zr 2.38 7.58 15.16; Hf 4.99 4.73 15.19; Zr 2.21 2.68 15.30; O 3.75 1.26 15.94; O 0.98 6.23 15.98; O 3.65 6.20 16.15; O 1.23 1.01 16.42; O 3.74 3.75 16.55; Hf 5.09 2.38 17.32; Zr 2.87 15.07 17.36; Zr 2.24 5.02 17.42; Hf 4.97 7.32 17.43; O 0.31 5.57 18.49; O 4.38 0.73 18.68; Ti 0.93 3.92 19.90; Ti 3.66 5.47 19.95; Ti 3.55 2.26 19.98; Ti 0.94 6.96 20.01; B 2.68 3.89 21.32; B 1.72 2.26 21.33; B 1.77 5.48 21.33; B 4.50 3.88 21.34; B 0.03 2.36 21.53; B 2.67 6.92 21.57; B 0.07 5.40 21.57; B 4.42 6.92 21.60; B 2.63 0.84 21.60; B 4.39 0.84 21.66; O 2.62 3.88 22.74; Ti 0.92 6.88 23.23; Ti 0.90 0.88 23.26; Ti 3.58 5.46 23.27; Ti 3.56 2.30 23.28; Ti 0.78 3.87 23.28; B 2.65 6.89 24.90; B 2.64 0.85 24.90; B 0.01 2.37 24.90; B 4.40 6.90 24.91; B 1.77 5.38 24.91; B 0.02 5.39 24.91; B 4.39 0.85 24.92; B 1.76 2.37 24.92; B 4.37 3.88 24.94; B 2.63 3.88 25.07; Ti 3.51 2.36 26.54; Ti 0.88 3.89 26.55; Ti 3.52 5.40 26.56"}, "notes_on_the_results": {"doubts": ["In the capacitor that it's compared with, in r²SCAN+rVV10 a band edge at a face is within 0.3 eV of the Fermi level or past it, so carriers may spill into the film and screen it more than they would with the true gap.", "In the capacitor that it's compared with, the top face's electron barrier hardly rises from PBEsol to r²SCAN+rVV10, though the gap does, so electrons in the film probably pin it, and its value with HSE06's edges may be too high.", "Atoms of the film over 6 Å from the defect moved by up to 0.5 Å, so the energy includes a change in the film itself."]}, "run_times": ["r²SCAN+rVV10 relaxation of the film's bulk crystal in VASP (12 atoms): 974 s on 32 vCPUs (AMD EPYC).", "r²SCAN+rVV10, PBEsol, LDA, RPBE, TASK band edges of the film's bulk crystal in VASP (12 atoms): 110 s on 32 vCPUs (AMD EPYC).", "HSE06 band edges of the film's bulk crystal in VASP (12 atoms): 2,856 s on 32 vCPUs (AMD EPYC).", "r²SCAN+rVV10 Berry phases and PBEsol optical permittivity of the film's bulk crystal in VASP (12 atoms): 1,084 s on 32 vCPUs (AMD EPYC).", "r²SCAN+rVV10 relaxation of an electrode's bulk crystal in VASP (3 atoms): 195 s on 16 vCPUs (AMD EPYC).", "search for an interface's structure with the learned potential PET-MAD, 2 runs (172 atoms): 705 to 925 s each on 32 vCPUs (AMD EPYC, Intel Xeon).", "first relaxation of a capacitor with the learned potential PET-MAD, 8 runs (208 to 244 atoms): 15 to 25 s each on 8 vCPUs (AMD EPYC, Intel Xeon).", "r²SCAN+rVV10 relaxation of a capacitor in VASP, with steps from PET-MAD, 13 runs (208 to 244 atoms): 2,864 to 8,499 s each on 32 vCPUs (AMD EPYC, Intel Xeon).", "search for a defect's site with the learned potential PET-MAD (244 atoms): 459 s on 32 vCPUs (AMD EPYC).", "r²SCAN+rVV10 single point of a capacitor in VASP, with Bader charges by critic2, 2 runs (244 atoms): 1,865 to 2,014 s each on 32 vCPUs (AMD EPYC, Intel Xeon).", "PBEsol, LDA, RPBE single points of a capacitor in VASP, 2 runs (244 atoms): 3,221 to 4,031 s each on 32 vCPUs (AMD EPYC).", "PBEsol single point of a capacitor in VASP, 2 runs (244 atoms): 3,076 to 4,846 s each on 32 vCPUs (AMD EPYC, Intel Xeon).", "r²SCAN+rVV10 single point of a capacitor with spin in VASP, 2 runs (244 atoms): 5,676 to 18,470 s each on 32 vCPUs (AMD EPYC, Intel Xeon).", "TASK single point of a capacitor in VASP (244 atoms): 1,982 s on 32 vCPUs (AMD EPYC).", "r²SCAN+rVV10 band edges and Berry phase of a crystal that repeats the film's middle in VASP (12 atoms): 73 s on 32 vCPUs (AMD EPYC)."]}